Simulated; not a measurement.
{"formula": "CaP2", "space_group": "P2_1/c", "property": "Bader charges", "method": {"name": "r²SCAN, with Bader's analysis of the density", "program": "our DFT code", "known_error": "In our tests on over 100 crystals, our DFT code's and VASP's mean charges of an element differed by 0.01 e in the median, and by about 0.3 e at most, in perchlorates, where our DFT code's match a calculation with all the electrons."}, "notes": ["A Bader charge is not an oxidation state: in a salt it's usually smaller, and in an alloy it also counts how the atoms share the space.", "Our own script averages the atoms' charges, and gives any maximum of the density on a bond between two like atoms of a non-metal or metalloid to those atoms."], "caution": "The crystal's structure or ground state is in some doubt; see the notes after the results.", "structure": {"cell": {"a": 5.895, "b": 11.537, "c": 7.35, "beta": 127.43}, "sites": [["Ca", "2a", 0, 0, 0], ["Ca", "4e", 0.3135, 0.1687, 0.6988], ["P", "4e", 0.1413, 0.6832, 0.3182], ["P", "4e", 0.2575, 0.6336, 0.9072], ["P", "4e", 0.4306, 0.5973, 0.2666]], "relaxed_in": "r²SCAN", "starting_structure": "a guess, made by putting other elements into another crystal's structure, and relaxing or resizing it with learned potentials"}, "values": {"mean_charges_e": {"Ca": 1.47, "P": -0.73}, "mean_basin_volumes_Å3": {"Ca": 14.0, "P": 26.1}}, "ground_state": {"method": "r²SCAN", "program": "our DFT code", "energy_above_hull_meV_per_atom": 45, "magnetic_order": "none"}, "notes_on_the_results": {"notes": ["The remaining notes are on the crystal's structure and ground state.", "Learned potentials relaxed some other structures of this formula and put them higher, and DFT didn't calculate them, so one may still be lower.", "At its size, the gap in r²SCAN is typically 20 to 40% too narrow, by our tests, and can be under half the real one."]}, "run_times": {"this_property": ["Our DFT code, r²SCAN single point with Bader charges (18 atoms, 100 k-points): 10 s on 16 vCPUs (AMD EPYC)."]}}